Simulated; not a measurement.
{"film": "amorphous In–Ga–Zn oxide (In:Ga:Zn = 1:3:6)", "defect": "a doubly ionised oxygen vacancy", "series": "Oxygen vacancies in whole cells of amorphous In–Ga–Zn oxides, from film to film", "method": "Plane-wave PAW DFT in our DFT code, at the one k-point (¼, ¼, ¼) and at the film's own fixed lattice. r²SCAN found the structures, with the middle of a smooth cutoff at 330 eV in the searches and then at 540 eV. HSE06, DD-PBE0 and HISS are single points at those structures, at 510 eV. DD-PBE0 has 1/ε∞ = 0.288 of exact exchange, by the film's calculated ε∞, and HISS is a double range-separated hybrid. An even number of electrons was relaxed without spin, and then tested for a lower magnetic state in r²SCAN, but not in the hybrids. \"HSE06, relaxed\" has each structure converged again in HSE06. The search alone was at the k-point (½, ½, ½). A site is named by the metals about its O in the perfect film. A vacancy's site is the O's place that is left over when all O are matched to those by the least movement. The vacancy was relaxed at every O, and again with each near O halfway into it. Further starts came from a learned potential, which relaxed nine hard shakes at every O, and annealed the 16 lowest sites for 16 ps at up to 900 K. The neutral vacancy was relaxed at every O and about the lowest ionised forms, with metals drawn together, but had no anneal of its own, which may raise the level. A neutral form counts only if it keeps its electrons, though one that gives them to the conduction band may lie lower. A minimum or a hop wasn't kept if its atoms that move over 0.5 Å (16 or more, for a neutral form) form a chain across the cell, and so join their own images. A glass can relax for good when it's disturbed. So at low or limiting minima the defect was undone and the film relaxed, and any gain of over 0.05 eV was added back there, and at each minimum that is nearer to that film than to the first. That test can miss a gain, so a low site may still owe some of its depth to one. It can also find a gain that a form hadn't taken, which puts that form too high. A vacancy's O was put back in its own place and in other holes, 24 of them for the lowest sites. Hops between those minima were then tried in rounds, the likeliest to carry the flow first, by nudged elastic bands, and each saddle was converged and relaxed down both sides. It gets the lesser of their gains, and lies no lower than either. A converged elastic band also joins its own ends, at its top, and a low one that failed to was run longer, with twice the images. A band can step over a narrow saddle or a gain, or pass through a minimum or a hop that spans the cell, and so may join its ends too low. A minimum's chain across the cell was counted from the first film. But once the search had ended, up to two refused minima of charge +2 were tested further, if they lay over 0.05 eV under the lowest and had no chain as counted from a film that had relaxed for good. Each was kept if it stayed that low after more tests for a gain, and also after allowing for its change against plain vacancies in a cell four times as large. A gain that those tests found was also added back at any kept minimum that is nearer to its film than to every earlier one. The long-range barrier is the top of the lowest way that was found from a site to its own periodic image, over the cell's lowest site, without the zero-point energy. The diffusivity D is that of one defect in equilibrium on the whole periodic network, as the mean of three axes. The search aims at the lowest way in any direction, so D is often that of one channel, which repeats from cell to cell. Rates are from harmonic transition-state theory with quantum modes and no thermal expansion, times Skodje and Truhlar's tunnelling factor for a parabolic barrier. A prefactor is one saddle's rate divided by exp(−barrier/kT), so it includes the zero-point energy, which the barrier leaves out. Every method's rate has r²SCAN's prefactor, in which any other mode within 15 cm⁻¹ of zero counts as 15. The modes are the whole cell's, at the search's settings. A site's share of the time includes its vibrations' free energy, and a rate from the lowest site counts only for that site's share. Only the sites and saddles that matter most were converged at 540 eV, and have their own hybrids and modes. The rest keep the search's energies, moved as those moved on average, though a hybrid can reorder them by a few tenths of an eV. A linear fit of ours, of the hybrids' energies to interatomic distances, then picked any further minima of charge +2 that a hybrid might put under the lowest, and up to three of those were converged too. One was passed over if it lay in another relaxed film, or if its own or a neighbour's undoing showed a gain in r²SCAN, or by that fit one of over half its depth in a hybrid. No value is the fit's. It also picked saddles to converge, where their assumed heights made a hybrid's way across seem too low or too high. A step's free energy is never taken as lower than that of either end. Where unconverged minima more than halved D in that way, the weightiest were converged too. A missed hop would make D too low, and a missed deeper site too high. A real film also has rarer and deeper sites than one cell, and other defects that trap, so fewer defects should move more slowly there. A formation energy has the Fermi level at the same method's conduction edge, with the atoms at rest, counts O from ½O₂ and H from ½H₂, and has Kumagai and Oba's correction for a charge's images, as the mean over the cell's converged structures at that charge. The level is the Fermi level at which the lowest forms that were found at the two charges tie, wherever they lie in the cell. It's counted from that edge, so one in the gap is negative. D is the vacancy's, as the net flow of O that it carries, and not a tracer's. D at the edge is for the Fermi level at the conduction edge, if the ionised vacancy freely becomes the cell's lowest neutral one, which is assumed not to move. That one's hops would raise it, and a lower neutral form would lower it. It leaves out the charge +1, and the change in vibrations between those two. In, Ga and Zn count as bonded to O within 2.65, 2.35 and 2.5 Å, and to H within 2.45, 2.2 and 2.25. A bond to O is broken or made if it passes that by 0.15 Å on both sides.", "film's_making": "The film is modelled by 8 cubic, periodic and stoichiometric cells of 154 atoms, with no surface and no hydrogen of their own. A learned potential cooled each from a melt, at 10 K/ps from 1,900 to 700 K, at no pressure. r²SCAN relaxed the cells to zero pressure, though a cube keeps a shear stress of about 1 GPa, and aged them: it put a vacancy (neutral, and +2) or a proton at each O, or a hydride beside each metal atom, relaxed, undid that and relaxed again, and kept any form that was over 0.04 eV lower with no O–O or metal–metal bond. A wider search can still find lower ones. A sputtered or ALD film isn't made so, and its structure may differ.", "known_errors": "An ionised vacancy's change fills much of so small a cell, so one cell's figures are rough. In six cells of different compositions, r²SCAN's search went on with more starts at every O, about 65% more hops and a longer anneal at 1,000 K. That found a lower way across in three, by 0.10 to 0.32 eV, and moved the barrier by 0.13 eV (root mean square; 9%) and D at 300 °C by 0.9 of a decade. In 12 cells the lowest site and the two weightiest saddles were converged again in a cell eight times as large, in r²SCAN at the lower cutoff and with no new search. The heights of 19 saddles moved by 0.27 eV (root mean square; 19% of the mean barrier), and by up to 0.8, while 5 didn't converge. None of those cells was of lowered density. A minimum that is nearer to several relaxed films than to the first takes the greatest of their gains, which may be too much. At the search's own sites every method takes r²SCAN's gain, which the lowest has in about a third of the cells. Some of a site's depth in a hybrid may be a gain of the film's that r²SCAN lacks. The remaining tests were of single hops in such films. At the full cutoff and with opposite finite differences, 12 hops' r²SCAN prefactors moved by 0.08 of a decade (root mean square; 20%), but the harmonic approximation itself wasn't tested. At the same structures, 31 r²SCAN barriers differed in VASP by 0.05 eV (root mean square; 6%). Against the RPA at the same structures, 36 barriers of defects with H were on average 12% lower in r²SCAN, and 7 to 8% in HSE06 and DD-PBE0, while HISS's scattered by 12%. For 24 of bare vacancies, the root mean square difference was 5% in HSE06 and DD-PBE0, 10% in r²SCAN and 14% in HISS.", "lab_check": "We found no measured barrier or rate that is known to be this defect's, so these values are unchecked. Models of films' anneals and transistors' drift that were built on like calculations have missed their tests against measurements.", "cell": {"name": "cell 8", "atoms": "In7 Ga21 Zn42 O84", "side_Å": 12.48, "film's_density_g/cm³": 5.44, "defects_per_cm³": "5e+20"}, "search": "634 relaxations and 602 tried hops gave 418 minima and 172 saddles that were kept. Of those, 7 sites and 8 tops were converged at 540 eV and kept, which in r²SCAN at 300 °C have 100% of the defect's time and 77% of the resistance. The main ones are given.", "lowest_sites": [{"site": "O 106 (GaZn2)", "film's_change": {"furthest_move": "O by 1.54 Å", "move_over_0.5_Å": "8 O, 2 Ga, 9 Zn and 1 In", "bonds_broken": "1 Ga–O and 9 Zn–O", "bonds_made": "2 In–O, 2 Ga–O and 11 Zn–O"}, "over_the_lowest_eV": {"r²SCAN": 0.0, "HSE06": 0.0, "DD-PBE0": 0.0, "HISS": 0.03, "HSE06, relaxed": 0.0}, "share_of_the_defect's_time_in_r²SCAN": {"100 °C": "91%", "400 °C": "78%"}}, {"site": "O 106 (GaZn2)", "film's_change": {"furthest_move": "O by 1.55 Å", "move_over_0.5_Å": "5 O, 2 Ga, 6 Zn and 1 In", "bonds_broken": "1 Ga–O and 6 Zn–O", "bonds_made": "2 In–O, 2 Ga–O and 7 Zn–O"}, "over_the_lowest_eV": {"r²SCAN": 0.04, "HSE06": 0.04, "DD-PBE0": 0.03, "HISS": 0.0, "HSE06, relaxed": 0.05}, "share_of_the_defect's_time_in_r²SCAN": {"100 °C": "8%", "400 °C": "15%"}}], "lowest_way_across_in_r²SCAN": {"steps": 14, "sites": "O 106 (GaZn2), O 128 (In2Zn2), O 80 (InZn3), O 106 (GaZn2)"}, "long-range_barrier_eV": {"r²SCAN": 1.05, "HSE06": 1.08, "DD-PBE0": 1.11, "HISS": 1.06, "HSE06, relaxed": 1.08}, "its_range_across_methods": {"eV": 0.06, "percent_of_their_mean": 5}, "that_barrier_plus_the_lowest_site's_formation_energy_eV": {"r²SCAN": 3.28, "HSE06": 3.67, "DD-PBE0": 4.66, "HISS": 4.76, "HSE06, relaxed": 3.7}, "plainly_relaxed_vacancies_over_the_lowest_site_in_r²SCAN_eV": {"least": 0.64, "median": 1.92}, "level_(+2/0)_between_the_lowest_forms,_from_the_conduction_edge_eV": {"r²SCAN": 0.31, "HSE06": -0.01, "DD-PBE0": -0.46, "HISS": -0.36, "HSE06, relaxed": -0.03}, "diffusivity": {"100 °C": {"log10_of_D_in_cm²/s": {"r²SCAN": -16.4, "HSE06": -16.2, "DD-PBE0": -16.3, "HISS": -15.5, "HSE06, relaxed": -16.2}, "range_in_decades": 0.9, "log10_of_D_at_the_edge": {"r²SCAN": -16.4, "DD-PBE0": -28.4, "HISS": -24.7, "HSE06, relaxed": -16.8}}, "200 °C": {"log10_of_D_in_cm²/s": {"r²SCAN": -13.4, "HSE06": -13.0, "DD-PBE0": -13.1, "HISS": -12.5, "HSE06, relaxed": -13.0}, "range_in_decades": 0.8, "log10_of_D_at_the_edge": {"r²SCAN": -13.4, "HSE06": -13.3, "DD-PBE0": -22.6, "HISS": -19.7, "HSE06, relaxed": -13.5}}, "300 °C": {"log10_of_D_in_cm²/s": {"r²SCAN": -11.3, "HSE06": -10.9, "DD-PBE0": -11.0, "HISS": -10.7, "HSE06, relaxed": -10.9}, "range_in_decades": 0.7, "log10_of_D_at_the_edge": {"r²SCAN": -11.3}}, "400 °C": {"log10_of_D_in_cm²/s": {"r²SCAN": -9.9, "HSE06": -9.5, "DD-PBE0": -9.5, "HISS": -9.4, "HSE06, relaxed": -9.5}, "range_in_decades": 0.5, "log10_of_D_at_the_edge": {"r²SCAN": -9.9, "HSE06": -9.8, "DD-PBE0": -16.2, "HISS": -14.2, "HSE06, relaxed": -9.9}}}, "Arrhenius_fit_of_D": {"activation_energy_eV": {"r²SCAN": 1.08, "HSE06": 1.11, "DD-PBE0": 1.13, "HISS": 1.01, "HSE06, relaxed": 1.11}, "log10_of_D0_in_cm²/s": {"r²SCAN": -1.9, "HSE06": -1.2, "DD-PBE0": -1.1, "HISS": -1.8, "HSE06, relaxed": -1.2}}, "notes": ["In the search, the defect was undone at 39 minima of charge +2, and the film gained under 0.05 eV at each.", "At 540 eV, 1 of the search's low minima became the same structure as another, which is counted once.", "Of the minima that held D down, 2 were converged and kept.", "At 1 of the converged sites and tops the run in relaxed HSE06 failed or moved away, so the HSE06 single point stands in, plus the others' mean change on relaxing."], "run_times": ["rough r²SCAN relaxations of a search, in our DFT code, 154 runs (154 atoms): 44 to 1,722 s each on 4 vCPUs (AMD EPYC, Intel Xeon).", "rough r²SCAN searches for saddles, from guesses or nudged elastic bands, with their descents, in our DFT code, 308 runs (153 atoms): 78 to 4,779 s each on 4 vCPUs (AMD EPYC, Intel Xeon).", "r²SCAN relaxation and single point, in our DFT code, 8 runs (153 atoms): 127 to 891 s each on 8 vCPUs (AMD EPYC, Intel Xeon).", "single points in HSE06, DD-PBE0, HISS, with the search for lower states, in our DFT code, 16 runs (153 atoms): 38 to 57 s each on one H100.", "HSE06 relaxation and single point, in our DFT code, 8 runs (153 atoms): 20 to 29 s each on one H100.", "the whole cell's rough r²SCAN force constants, by finite differences, in our DFT code, 16 runs (153 atoms): 105 to 161 s each on one H100.", "r²SCAN saddle search and single point, in our DFT code, 8 runs (153 atoms): 265 to 834 s each on 8 vCPUs (Intel Xeon).", "HSE06 saddle search and single point, in our DFT code, 7 runs (153 atoms): 24 to 42 s each on one H100.", "the molecule O₂ in each method, in our DFT code (2 atoms): 270 s on 8 vCPUs (AMD EPYC)."]}